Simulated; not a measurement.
{"material": "I4₁/a BaMoO₄(112) on R-3m TlBiS₂(0001)", "family": "junctions of semiconductors and insulators", "design": {"substrate": "TlBiS2", "film": "BaMoO4", "fit": 1}, "method": "One abrupt interface between two stoichiometric slabs in vacuum, at 0 K, with the film strained to the substrate. Indices are on the axes of each space group's standard setting. Each crystal was relaxed beforehand in r²SCAN+rVV10 in VASP. The learned potential PET-MAD ranked its faces and endings, and with D3 chose the arrangement, and but for magnetic metals and some other magnets set the film's thinning and inner displacements and each slab's far face, which DFT holds as they are. r²SCAN+rVV10 in our DFT code (PAW, 480 eV, dipole correction) relaxed up to 6 Å on each side of the interface, and the same atoms of each slab alone, for up to three pairs of endings. The values are those of the pair with the highest work of separation less the cost of its two cuts, which is the potential's less what the bare slabs gain in DFT. Band edges are those of the unstrained bulk crystals in HSE06, plus any spin–orbit shift, lined up by the atoms' potentials in each slab's middle, and followed to the interface along any field there. The spin–orbit shifts of TlBiS₂ are HSE06's own, on that build. They're how far the whole zone's edges move, against the mean potential, when the coupling is turned on. The spin–orbit shifts of BaMoO₄ are from r²SCAN in VASP.", "check_against_measurements": {"summary": "The valence offsets were compared with published measurements on 103 pairs, whatever face was measured, and the conduction offsets on 40, many of them derived from measured gaps. They were 0.91 and 0.93 eV off (root mean square). Half of the valence offsets were within 0.38 eV, but 19 missed by over 1 eV, and the worst by 3.9 eV. Sorted afterwards, those with a face that is said to be made neutral by a partly filled plane, or with a warning of a field, did no better than predicting no change, and those with a gap of over 6 eV were about 1.2 eV off. The work and the dipole are unchecked. About a fifth of the library was added after this comparison: most of its magnets, ordered alloys and semimetals, every crystal of over 24 atoms, and those with Pr, Nd or a noble gas.", "properties": {"valence offset": {"bar": "missed, with a mean error in a change of 0.92 eV, against a bar of 0.35 and 1.76 for predicting no change", "least_change_taken_as_resolved": "0.95 eV"}, "conduction offset": {"bar": "missed, with a mean error in a change of 0.70 eV, against a bar of 0.35 and 1.42 for predicting no change", "least_change_taken_as_resolved": "0.95 eV"}}}, "known_limit": "Our DFT code often warns that a k-mesh, which is shifted off Γ, lacks the crystal's symmetry. For 107 bulk crystals with that warning, the HSE06 gaps were within 0.1 eV of VASP's. Its effect on the slabs is untested.", "warnings": ["Nothing tests how far the two crystals would react in time, or whether this interface could be grown. Other faces, endings or oxygen contents can give very different values."], "caution": "Some of these results are doubtful; see the notes after them.", "substrate": {"formula": "TlBiS2", "space_group": "R-3m", "lattice_lengths_A": [4.101, 4.101, 22.053], "face": "(0001)", "cells_in_the_ending": 2, "outer_planes_before_relaxing": "Tl, S₂ at 2.1 Å", "on_the_relaxed_bare_face": "each element's outermost atom lies at a depth of 0.0 Å for Tl, 1.8 Å for S and 3.3 Å for Bi", "hse06_gap_eV": 0.23, "r2scan_rvv10_gap_without_spin_orbit_coupling_eV": 0.58, "spin_orbit_coupling_included": true, "bare_ionisation_energy_eV": 4.29, "bare_electron_affinity_eV": 4.05}, "film": {"formula": "BaMoO4", "space_group": "I4_1/a", "lattice_lengths_A": [5.588, 5.588, 12.626], "face": "(112)", "cells_in_the_ending": 1, "outer_planes_before_relaxing": "O, O₂ at 0.9 Å, Ba₂Mo₂O at 1.7 Å, O at 1.9 Å (the cut goes through a plane of O₂, and leaves it partly filled, with O)", "on_the_relaxed_bare_face": "each element's outermost atom lies at a depth of 0.0 Å for O, 1.6 Å for Mo and 1.7 Å for Ba", "note": "The lattice lengths are the unstrained crystal's, and the bare levels the strained film's.", "hse06_gap_eV": 5.52, "r2scan_rvv10_gap_without_spin_orbit_coupling_eV": 4.45, "spin_orbit_coupling_included": true, "bare_ionisation_energy_eV": 8.04, "bare_electron_affinity_eV": 2.52}, "fit": "1 cell of BaMoO₄(112) on 4 of TlBiS₂(0001), with [11-1] along [1-100], in 58.2 Å² and 120 atoms; the film is strained by +3.8% and −4.6% in the plane and +0.9% along its normal", "values": {"valence_offset_eV": -3.88, "conduction_offset_eV": 1.41, "work_of_separation_J_per_m2": 0.3, "shortest_distance_across_A": 2.74, "interface_dipole_eV": -0.13, "alignment": "straddling (type I), with the lower conduction edge in TlBiS₂ and the higher valence edge in TlBiS₂"}, "standard_errors": {}, "definitions": {"valence_offset_eV": "The film's valence edge less the substrate's.", "conduction_offset_eV": "The film's conduction edge less the substrate's.", "work_of_separation_J_per_m2": "The energy to part the interface into two relaxed slabs, with the film still strained.", "shortest_distance_across_A": "The shortest distance between an atom of the substrate and one of the film.", "interface_dipole_eV": "How far joining raises the film's levels against the substrate's, from where a common vacuum level puts them."}, "search": ["the learned potential PET-MAD, with D3's dispersion, relaxed 32 placings, and has a work of separation of 0.35 J/m² for this one", "TlBiS₂(0001) is made neutral by a partly filled outer plane, and ends, before relaxing and in 2 cells of its face, in Tl, S₂ at 2.1 Å", "BaMoO₄ ends, before relaxing and in one cell of its face, in O, O₂ at 0.9 Å, Ba₂Mo₂O at 1.7 Å, O at 1.9 Å (the cut goes through a plane of O₂, and leaves it partly filled, with O)"], "other_endings": [], "bonding": "shortest distance across 2.74 Å (O–Tl, the film's atom first); contacts within 1.17 times their covalent radii and 0.7 Å of both atoms' shortest: none", "structure": {"cell_A": [[-6.151, -3.551, 0.0], [4.101, -7.102, 0.0], [0.0, 0.0, 57.6]], "symbols": "Tl S S Bi Bi S S Tl Tl S S Bi Bi S S Tl Tl S S Bi Bi S S Tl Tl S S Bi Bi S S Tl Tl S S Bi Bi S S Tl Tl S S Bi Bi S S Tl O O O O Ba Ba Mo Mo O O O O O O O O Ba Ba Mo Mo O O O O O O O O Ba Ba Mo Mo O O O O O O O O Ba Ba Mo Mo O O O O O O O O Ba Ba Mo Mo O O O O O O O O Ba Ba Mo Mo O O O O", "substrate_atoms": 48, "positions_from_the_learned_potential_A": [[-2.1, -3.58, 7.26], [-4.05, -4.7, 9.15], [1.98, -8.32, 9.1], [-0.01, -2.37, 10.69], [-0.02, -9.48, 10.69], [-1.99, -3.51, 12.28], [4.03, -7.14, 12.24], [-2.05, -1.18, 14.37], [-4.1, -4.73, 14.37], [-4.1, -2.37, 16.48], [-0.0, -2.37, 16.48], [-6.15, -3.55, 18.05], [-2.05, -3.55, 18.05], [-2.05, -1.18, 19.62], [-4.1, -4.73, 19.62], [-0.0, -2.37, 21.73], [-4.1, -2.37, 21.73], [-2.12, -3.6, 23.75], [-1.99, -10.61, 23.8], [-4.09, -4.71, 25.36], [2.04, -8.28, 25.36], [-0.07, -2.39, 26.89], [-4.08, -2.36, 26.87], [-1.94, -3.52, 28.73], [-0.05, -7.13, 7.26], [-2.0, -8.25, 9.15], [-0.07, -4.77, 9.1], [2.04, -5.92, 10.69], [-2.07, -5.92, 10.69], [0.07, -7.06, 12.28], [1.98, -3.59, 12.24], [-0.0, -4.73, 14.37], [-2.05, -8.29, 14.37], [-2.05, -5.92, 16.48], [2.05, -5.92, 16.48], [-4.1, -7.1, 18.05], [-0.0, -7.1, 18.05], [0.0, -4.73, 19.62], [-2.05, -8.29, 19.62], [2.05, -5.92, 21.73], [-2.05, -5.92, 21.73], [-0.05, -7.12, 23.74], [-4.06, -7.08, 23.76], [-2.05, -8.3, 25.36], [0.03, -4.73, 25.36], [2.03, -5.95, 26.86], [-1.96, -5.86, 26.97], [0.05, -7.02, 28.83], [-1.71, -3.13, 50.34], [-5.26, -4.81, 49.49], [-0.21, -9.22, 49.31], [3.16, -6.02, 49.04], [0.79, -6.97, 48.57], [-3.55, -6.79, 48.66], [-1.35, -3.33, 48.69], [-5.5, -3.26, 48.71], [0.24, -4.18, 48.58], [-2.52, -4.49, 48.0], [-1.53, -1.75, 47.82], [-1.43, -7.43, 47.07], [-5.28, -3.49, 46.95], [1.14, -5.84, 46.18], [-4.04, -6.7, 46.0], [-0.64, -3.54, 45.54], [-3.2, -4.21, 45.36], [-1.1, -0.73, 45.32], [-1.16, -7.74, 45.34], [0.95, -4.3, 45.32], [0.43, -8.49, 45.16], [-2.3, -8.91, 44.66], [-1.36, -6.22, 44.44], [-5.22, -4.9, 43.69], [1.19, -4.57, 43.59], [-2.68, -3.24, 42.84], [2.37, -7.66, 42.62], [-0.34, -8.03, 42.13], [-2.88, -8.77, 41.96], [-0.84, -5.24, 41.94], [-4.94, -5.19, 41.96], [-2.87, -1.72, 41.94], [-3.37, -5.98, 41.77], [0.07, -2.81, 41.28], [-5.14, -3.67, 41.06], [1.25, -5.9, 40.31], [-2.6, -2.02, 40.21], [-2.37, -7.79, 39.46], [-1.41, -5.11, 39.24], [-4.13, -5.48, 38.75], [-0.51, -2.67, 38.57], [-4.62, -2.69, 38.56], [1.53, -6.19, 38.58], [-2.55, -6.27, 38.56], [3.1, -6.98, 38.39], [0.39, -7.36, 37.9], [1.33, -4.67, 37.68], [-2.53, -3.35, 36.93], [-2.28, -6.57, 36.83], [0.0, -1.69, 36.08], [-1.06, -9.68, 35.81], [2.34, -6.52, 35.31], [-0.24, -7.18, 35.23], [1.85, -3.7, 35.22], [-2.3, -3.62, 35.2], [-0.17, -0.18, 35.16], [-0.71, -4.37, 34.96], [-3.46, -4.78, 34.51], [-2.5, -2.08, 34.34], [-2.22, -7.92, 33.54], [0.07, -0.51, 33.42], [0.16, -6.18, 32.62], [1.19, -3.45, 32.55], [-1.58, -3.76, 32.04], [-3.97, -4.69, 31.88], [1.95, -8.1, 31.98], [-2.06, -8.22, 31.79], [0.01, -4.57, 31.85], [-0.48, -9.02, 31.46], [2.85, -5.79, 31.25], [-2.24, -6.69, 30.94], [0.25, -4.64, 30.13]], "relaxed_positions_A": [[-2.1, -3.58, 7.26], [-4.05, -4.7, 9.15], [1.98, -8.32, 9.1], [-0.01, -2.37, 10.69], [-0.02, -9.48, 10.69], [-1.99, -3.51, 12.28], [4.03, -7.14, 12.24], [-2.05, -1.18, 14.37], [-4.1, -4.73, 14.37], [-4.1, -2.37, 16.48], [0.0, -2.37, 16.48], [-6.15, -3.55, 18.05], [-2.05, -3.55, 18.05], [-2.05, -1.18, 19.62], [-4.1, -4.73, 19.62], [0.0, -2.37, 21.73], [-4.1, -2.37, 21.73], [-2.08, -3.57, 23.84], [-2.0, -10.62, 23.88], [-4.07, -4.7, 25.38], [2.06, -8.26, 25.43], [-0.04, -2.36, 27.0], [-4.09, -2.37, 26.93], [-1.93, -3.5, 28.7], [-0.05, -7.13, 7.26], [-2.0, -8.25, 9.15], [-0.07, -4.77, 9.1], [2.04, -5.92, 10.69], [-2.07, -5.92, 10.69], [0.07, -7.06, 12.28], [1.98, -3.59, 12.24], [0.0, -4.73, 14.37], [-2.05, -8.29, 14.37], [-2.05, -5.92, 16.48], [2.05, -5.92, 16.48], [-4.1, -7.1, 18.05], [0.0, -7.1, 18.05], [0.0, -4.73, 19.62], [-2.05, -8.29, 19.62], [2.05, -5.92, 21.73], [-2.05, -5.92, 21.73], [-0.01, -7.08, 23.84], [-4.07, -7.09, 23.84], [-2.04, -8.28, 25.39], [0.05, -4.72, 25.42], [2.04, -5.93, 26.93], [-1.98, -5.86, 27.06], [0.03, -7.03, 28.8], [-1.72, -3.15, 50.29], [-5.28, -4.83, 49.44], [-0.22, -9.24, 49.26], [3.15, -6.04, 48.99], [0.78, -6.99, 48.51], [-3.56, -6.81, 48.61], [-1.36, -3.34, 48.64], [-5.51, -3.27, 48.66], [0.23, -4.2, 48.52], [-2.53, -4.5, 47.94], [-1.55, -1.77, 47.77], [-1.44, -7.45, 47.02], [-5.29, -3.5, 46.9], [1.13, -5.86, 46.13], [-4.05, -6.71, 45.95], [-0.65, -3.56, 45.48], [-3.21, -4.22, 45.31], [-1.11, -0.75, 45.26], [-1.17, -7.76, 45.29], [0.94, -4.31, 45.27], [0.42, -8.5, 45.11], [-2.31, -8.93, 44.6], [-1.37, -6.24, 44.39], [-5.23, -4.92, 43.64], [1.18, -4.58, 43.54], [-2.69, -3.26, 42.78], [2.36, -7.67, 42.57], [-0.35, -8.04, 42.08], [-2.89, -8.79, 41.9], [-0.85, -5.26, 41.89], [-4.95, -5.21, 41.91], [-2.88, -1.73, 41.89], [-3.38, -6.0, 41.71], [0.06, -2.82, 41.22], [-5.15, -3.69, 41.0], [1.24, -5.92, 40.26], [-2.61, -2.03, 40.16], [-2.38, -7.81, 39.4], [-1.42, -5.12, 39.19], [-4.14, -5.49, 38.69], [-0.52, -2.69, 38.52], [-4.63, -2.71, 38.51], [1.52, -6.21, 38.52], [-2.56, -6.28, 38.5], [3.09, -7.0, 38.33], [0.38, -7.37, 37.84], [1.32, -4.69, 37.62], [-2.54, -3.37, 36.87], [-2.29, -6.58, 36.78], [-0.01, -1.71, 36.02], [-1.05, -9.7, 35.78], [2.34, -6.52, 35.32], [-0.23, -7.2, 35.16], [1.83, -3.7, 35.15], [-2.3, -3.63, 35.14], [-0.18, -0.19, 35.11], [-0.72, -4.4, 34.93], [-3.48, -4.77, 34.46], [-2.48, -2.07, 34.3], [-2.25, -7.96, 33.57], [0.06, -0.5, 33.38], [0.2, -6.21, 32.65], [1.16, -3.43, 32.54], [-1.62, -3.83, 32.11], [-3.99, -4.72, 31.74], [1.95, -8.14, 31.87], [-2.06, -8.25, 31.82], [-0.02, -4.6, 31.88], [-0.49, -9.05, 31.51], [2.84, -5.79, 31.26], [-2.22, -6.71, 30.99], [0.21, -4.66, 30.17]], "largest_force_eV_per_A": 0.073}, "notes_on_the_results": {"warnings": ["TlBiS₂'s bare levels, and so the dipole, are those of its partly filled plane, and may be far from a real surface's. So may the line-up, where the crystals hardly bond.", "Spin–orbit coupling may close or invert TlBiS₂'s gap, so its edges may be out by a few tenths of an eV.", "BaMoO₄'s bare levels, and so the dipole, are those of its partly filled plane, and may be far from a real surface's. So may the line-up, where the crystals hardly bond.", "The comparison with measurements had no search of the whole zone, and took every spin–orbit shift from r²SCAN, so it doesn't test how the edges of TlBiS₂ are found here."]}, "run_times": ["structure search with the learned potential PET-MAD and D3 (120 atoms): 433 s on 16 vCPUs (AMD EPYC).", "r²SCAN+rVV10 potentials and edges of a bulk crystal in our DFT code, 2 runs (4 to 12 atoms): 6 to 7 s each on 16 vCPUs (AMD EPYC, Intel Xeon).", "HSE06 band edges of a bulk crystal in our DFT code, 2 runs (4 to 12 atoms): 9 s each on 16 vCPUs (AMD EPYC, Intel Xeon).", "r²SCAN+rVV10 relaxation of a slab in our DFT code, 3 runs (48 to 120 atoms): 35 to 233 s each on 16 vCPUs (AMD EPYC, Intel Xeon).", "r²SCAN+rVV10 single point of a slab in our DFT code, 3 runs (48 to 120 atoms): 31 to 462 s each on 16 vCPUs (AMD EPYC).", "HSE06 band edges of TlBiS₂, at listed points and over the zone, in our DFT code (4 atoms): 13 s on 16 vCPUs (AMD EPYC).", "HSE06 band edges of TlBiS₂ over the zone, without and with spin–orbit coupling, each started from r²SCAN, in our DFT code (4 atoms): 46 s on 16 vCPUs (Intel Xeon).", "HSE06 band edges of BaMoO₄, at listed points and over the zone, in our DFT code (12 atoms): 17 s on 16 vCPUs (AMD EPYC)."]}